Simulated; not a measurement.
{"material": "perovskite LaErO₃, stress-free", "wanted": "its energy against competing phases", "series": ["perovskite LaMO₃, stress-free: M changes"], "method": "Plane-wave PAW DFT in VASP 6.6.1 (a patched build, r10), at 0 K and without spin, in a neutral periodic cell, La₄Er₄O₁₂. It has a cutoff of 600 eV, mostly the GW potentials, a correction for Pulay stress, and 16 k-points, moved a quarter of a step off Γ. The 4f shell of Er is held in the core. The learned potential PET-MAD searched for distortions from 34 shaken starts, and PBEsol relaxed its lowest minimum. Each functional relaxed the atoms and the lattice itself, and went on downhill wherever a vibration at Γ was unstable, alone or with a strain, whose stiffness was taken from the learned potential. So only distortions with this cell's period were tried. Each other phase has its own search and relaxations, in a cell and on a k-mesh of its own. The ilmenite-type and 4H hexagonal cells had no test of their vibrations in DFT. HSE06's energies are for the r²SCAN+rVV10 structures, as PBEsol's on a fine k-mesh plus the hybrid's change from it on a coarse one.", "definitions": "A formula unit is that of the undoped host, LaErO₃, with its share of any added or missing atoms. Energies have no zero-point or thermal part, and no surfaces. A cell's framework is the bonds of the cations on Er's sites, up to 1.3 times each one's mean length. The cell counts as its phase while it keeps most of the ideal framework's bonds, gains few others, and keeps roughly its shape, so it may be tilted, distorted, or rebuilt around a dopant. Coordinations are Hoppe's effective ones.", "known_errors": ["These energies have no check against measurements for such oxides.", "In four cases, finer k-meshes moved these energies by up to 1.5 meV per formula unit (6% of that difference), and HSE06's by up to 4 meV (1% of that one).", "The learned potential slightly favours polar forms. Of the first 135 cells that were searched again from another seed, two ended lower, by 1 and 4 meV per formula unit. "], "doubts": ["Some of these results are doubtful; see the notes after them."], "the ilmenite-type phase's energy over the perovskite one's, in meV per formula unit": {"r²SCAN+rVV10": 333.9, "PBEsol": 247.8, "LDA": 290.3, "methods_agree_on_the_sign": "yes"}, "the 4H hexagonal phase's energy over the perovskite one's, in meV per formula unit": {"r²SCAN+rVV10": 430.3, "PBEsol": 338.8, "LDA": 349.2, "HSE06": 386.1, "methods_agree_on_the_sign": "yes"}, "each_phase_in_r²SCAN+rVV10": {"perovskite": {"space_group": "Pnma", "a_b_c_A": [4.195, 4.195, 4.202], "volume_per_formula_unit_A3": 73.91, "mean_bond_A_and_coordination": {"La": [2.469, 5.5], "Er": [2.228, 6.0]}, "framework's_bonds": {"ideal": 24, "lost": 0, "new": 0}, "largest_shift_from_an_ideal_site_A": 0.79, "HSE06_gap_eV": 6.45}, "ilmenite-type": {"no_value": {"HSE06": "The electrons didn't reach self-consistency in HSE06."}, "space_group": "R-3", "a_b_c_A": [5.924, 5.924, 15.359], "volume_per_formula_unit_A3": 77.79, "mean_bond_A_and_coordination": {"La": [2.427, 5.8], "Er": [2.257, 5.9]}, "framework's_bonds": {"ideal": 12, "lost": 0, "new": 0}, "largest_shift_from_an_ideal_site_A": 0.15}, "4H hexagonal": {"space_group": "P1", "a_b_c_A": [5.846, 6.121, 10.157], "volume_per_formula_unit_A3": 75.73, "mean_bond_A_and_coordination": {"La": [2.442, 6.0], "Er": [2.239, 5.6]}, "framework's_bonds": {"ideal": 24, "lost": 3, "new": 3}, "largest_shift_from_an_ideal_site_A": 1.59, "HSE06_gap_eV": 4.93}}, "notes_on_the_results": {"doubts": ["From some starts the learned potential relaxed the 4H hexagonal cell into another structure, which it put about 82 meV per formula unit lower, so that cell is probably only metastable.", "The 4H hexagonal cell is partly rebuilt, since its framework has 3 bonds that the ideal phase lacks.", "The 4H hexagonal cell is at the edge of what counts as that phase, since in r²SCAN+rVV10, PBEsol and the LDA its bonds or its shape have changed by more than the search itself allowed."]}, "run_times": ["a search with the learned potential PET-MAD, 3 runs (10 to 20 atoms): 38 to 133 s each on 16 vCPUs (AMD EPYC).", "PBEsol relaxation in VASP, 6 runs (10 to 20 atoms): 70 to 317 s each on 16 vCPUs (AMD EPYC, Intel Xeon).", "PBEsol forces on displaced atoms in VASP, 2 runs (20 atoms): 957 to 1,014 s each on 16 vCPUs (AMD EPYC).", "r²SCAN+rVV10 relaxation in VASP, 3 runs (10 to 20 atoms): 188 to 988 s each on 16 vCPUs (AMD EPYC).", "PBEsol permittivity and Born charges by perturbation theory in VASP, 2 runs (20 atoms): 1,022 to 1,468 s each on 16 vCPUs (AMD EPYC).", "r²SCAN+rVV10 forces on displaced atoms in VASP, 2 runs (20 atoms): 907 to 1,017 s each on 16 vCPUs (AMD EPYC).", "LDA relaxation in VASP, 3 runs (10 to 20 atoms): 67 to 351 s each on 16 vCPUs (AMD EPYC).", "LDA forces on displaced atoms in VASP (20 atoms): 653 s on 16 vCPUs (AMD EPYC).", "r²SCAN+rVV10 relaxation under constant forces in VASP (20 atoms): 1,024 s on 16 vCPUs (Intel Xeon).", "r²SCAN+rVV10 levels on a fine mesh in VASP (20 atoms): 364 s on 16 vCPUs (AMD EPYC).", "PBEsol relaxation under constant forces in VASP (20 atoms): 244 s on 16 vCPUs (AMD EPYC).", "PBEsol levels on a fine mesh in VASP, 4 runs (10 to 20 atoms): 62 to 283 s each on 16 vCPUs (AMD EPYC).", "LDA permittivity and Born charges by perturbation theory in VASP (20 atoms): 1,552 s on 16 vCPUs (Intel Xeon).", "LDA relaxation under constant forces in VASP (20 atoms): 216 s on 16 vCPUs (AMD EPYC).", "LDA levels on a fine mesh in VASP (20 atoms): 139 s on 16 vCPUs (Intel Xeon).", "HSE06 single point in VASP, 2 runs (20 atoms): 357 to 441 s each on 32 vCPUs (AMD EPYC).", "dielectric-dependent hybrid single point in VASP (20 atoms): 349 s on 32 vCPUs (Intel Xeon).", "a hybrid's single point in VASP, with no result, 2 runs: 8,243 to 8,585 s each on 32 vCPUs (AMD EPYC).", "a relaxation with the learned potential PET-MAD (20 atoms): 44 s on 8 vCPUs (AMD EPYC)."]}